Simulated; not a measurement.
{"material": "P-3m1 SrZn₂P₂(0001) on R-3m RbTbS₂(0001)", "family": "junctions of semiconductors and insulators", "design": {"substrate": "RbTbS2", "film": "SrZn2P2", "fit": 1}, "method": "One abrupt interface between two stoichiometric slabs in vacuum, at 0 K, with the film strained to the substrate. Indices are on the axes of each space group's standard setting. Each crystal was relaxed beforehand in r²SCAN+rVV10 in VASP. The learned potential PET-MAD ranked its faces and endings, and with D3 chose the arrangement, and but for magnetic metals and some other magnets set the film's thinning and inner displacements and each slab's far face, which DFT holds as they are. r²SCAN+rVV10 in our DFT code (PAW, 480 eV, dipole correction) relaxed up to 6 Å on each side of the interface, and the same atoms of each slab alone, for up to three pairs of endings. The values are those of the pair with the highest work of separation less the cost of its two cuts, which is the potential's less what the bare slabs gain in DFT. Band edges are those of the unstrained bulk crystals in HSE06, plus any spin–orbit shift from r²SCAN in VASP, lined up by the atoms' potentials in each slab's middle, and followed to the interface along any field there.", "check_against_measurements": {"summary": "The valence offsets were compared with published measurements on 103 pairs, whatever face was measured, and the conduction offsets on 40, many of them derived from measured gaps. They were 0.91 and 0.93 eV off (root mean square). Half of the valence offsets were within 0.38 eV, but 19 missed by over 1 eV, and the worst by 3.9 eV. Sorted afterwards, those with a face that is said to be made neutral by a partly filled plane, or with a warning of a field, did no better than predicting no change, and those with a gap of over 6 eV were about 1.2 eV off. The work and the dipole are unchecked. About a fifth of the library was added after this comparison: most of its magnets, ordered alloys and semimetals, every crystal of over 24 atoms, and those with Pr, Nd or a noble gas.", "properties": {"valence offset": {"bar": "missed, with a mean error in a change of 0.92 eV, against a bar of 0.35 and 1.76 for predicting no change", "least_change_taken_as_resolved": "0.95 eV"}, "conduction offset": {"bar": "missed, with a mean error in a change of 0.70 eV, against a bar of 0.35 and 1.42 for predicting no change", "least_change_taken_as_resolved": "0.95 eV"}}}, "known_limit": "Where our DFT code holds a lanthanide's 4f shell in the core, it uses pslibrary's PAW files with an added f projector. That projector was set by agreement with VASP, so a repeat in VASP isn't wholly independent.", "warnings": ["The 4f electrons of Tb are held in the core, as for a trivalent atom, by pslibrary's PAW files with an added f projector that was set by agreement with VASP.", "Nothing tests how far the two crystals would react in time, or whether this interface could be grown. Other faces, endings or oxygen contents can give very different values."], "caution": "Some of these results are doubtful; see the notes after them.", "substrate": {"formula": "RbTbS2", "space_group": "R-3m", "lattice_lengths_A": [4.062, 4.062, 22.829], "face": "(0001)", "cells_in_the_ending": 2, "outer_planes_before_relaxing": "Rb, S₂ at 2.3 Å", "on_the_relaxed_bare_face": "each element's outermost atom lies at a depth of 0.0 Å for Rb, 2.0 Å for S and 3.5 Å for Tb", "hse06_gap_eV": 3.13, "r2scan_rvv10_gap_without_spin_orbit_coupling_eV": 2.59, "spin_orbit_coupling_included": true, "bare_ionisation_energy_eV": 2.17, "bare_electron_affinity_eV": -0.96}, "film": {"formula": "SrZn2P2", "space_group": "P-3m1", "lattice_lengths_A": [4.068, 4.068, 7.079], "face": "(0001)", "cells_in_the_ending": 1, "outer_planes_before_relaxing": "Zn, P at 0.7 Å, Sr at 2.6 Å", "on_the_relaxed_bare_face": "each element's outermost atom lies at a depth of 0.0 Å for Zn, 0.3 Å for P and 2.4 Å for Sr", "note": "The lattice lengths are the unstrained crystal's, and the bare levels the strained film's.", "hse06_gap_eV": 1.45, "r2scan_rvv10_gap_without_spin_orbit_coupling_eV": 1.05, "spin_orbit_coupling_included": true, "bare_ionisation_energy_eV": 5.0, "bare_electron_affinity_eV": 3.55}, "fit": "2 cells of SrZn₂P₂(0001) on 2 of RbTbS₂(0001), with [11-20] along [11-20], in 28.6 Å² and 64 atoms; the film is strained by −0.1% and −0.1% in the plane and +0.2% along its normal", "values": {"valence_offset_eV": -1.08, "conduction_offset_eV": -2.76, "work_of_separation_J_per_m2": 0.26, "shortest_distance_across_A": 3.6, "interface_dipole_eV": 1.75, "alignment": "staggered (type II), with the lower conduction edge in SrZn₂P₂ and the higher valence edge in RbTbS₂"}, "standard_errors": {"valence_offset_eV": 0.2, "conduction_offset_eV": 0.2, "interface_dipole_eV": 0.2}, "definitions": {"valence_offset_eV": "The film's valence edge less the substrate's.", "conduction_offset_eV": "The film's conduction edge less the substrate's.", "work_of_separation_J_per_m2": "The energy to part the interface into two relaxed slabs, with the film still strained.", "shortest_distance_across_A": "The shortest distance between an atom of the substrate and one of the film.", "interface_dipole_eV": "How far joining raises the film's levels against the substrate's, from where a common vacuum level puts them.", "standard_errors": "Rough allowances for tied endings, a field in a slab, charge in r²SCAN's bands or a semimetal's gap on the k-mesh. They aren't statistical, and leave out the method's own error."}, "search": ["the learned potential PET-MAD, with D3's dispersion, relaxed 32 placings, and has a work of separation of 0.40 J/m² for this one", "RbTbS₂(0001) is made neutral by a partly filled outer plane, and ends, before relaxing and in 2 cells of its face, in Rb, S₂ at 2.3 Å", "SrZn₂P₂ ends, before relaxing and in one cell of its face, in Zn, P at 0.7 Å, Sr at 2.6 Å", "the potential has no spin, and was given Y in place of Tb"], "other_endings": [], "bonding": "shortest distance across 3.60 Å (Zn–Rb, the film's atom first); contacts within 1.17 times their covalent radii and 0.7 Å of both atoms' shortest: Zn–Rb 10.5 per nm² at 3.60–3.68 Å, P–Rb 3.5 per nm² at 3.80 Å", "structure": {"cell_A": [[-2.031, 3.518, 0.0], [-6.093, -3.518, 0.0], [0.0, 0.0, 64.0]], "symbols": "Rb S S Tb Tb S S Rb Rb S S Tb Tb S S Rb Rb S S Tb Tb S S Rb Zn P Sr P Zn Zn P Sr P Zn Zn P Sr P Zn Zn P Sr P Zn Zn P Sr P Zn Zn P Sr P Zn Zn P Sr P Zn Zn P Sr P Zn", "substrate_atoms": 24, "positions_from_the_learned_potential_A": [[-4.09, -0.02, 6.51], [-6.09, -1.17, 8.58], [-2.04, -1.18, 8.55], [-2.02, 1.18, 10.0], [-4.09, -2.36, 10.05], [-4.05, 0.01, 11.5], [-0.02, -0.01, 11.5], [-4.06, 2.35, 13.81], [-6.09, -1.17, 13.81], [-4.06, -2.35, 16.14], [-2.03, 1.17, 16.14], [0.0, 0.0, 17.61], [-4.06, 0.0, 17.61], [-2.03, -1.17, 19.09], [-6.09, -1.17, 19.09], [-2.03, 1.17, 21.42], [-6.09, 1.17, 21.42], [-4.08, 0.0, 23.66], [-6.09, -3.5, 23.66], [-6.12, -1.18, 25.2], [-2.02, -1.16, 25.16], [-2.04, 1.18, 26.6], [-4.06, -2.33, 26.61], [-4.07, 0.02, 28.7], [-1.89, -1.06, 57.49], [-1.89, 1.29, 57.15], [-3.92, 0.11, 55.08], [-1.89, -1.06, 53.14], [-1.89, 1.29, 52.48], [-1.89, -1.06, 50.63], [-1.89, 1.29, 49.96], [-3.92, 0.11, 48.01], [-1.89, -1.06, 46.05], [-1.89, 1.29, 45.39], [-1.89, -1.06, 43.54], [-1.89, 1.29, 42.87], [-3.92, 0.11, 40.92], [-1.89, -1.06, 38.96], [-1.89, 1.29, 38.29], [-1.89, -1.06, 36.45], [-1.89, 1.29, 35.77], [-3.91, 0.12, 33.89], [-1.89, -1.06, 31.71], [-1.87, 1.3, 31.41], [-5.95, -1.06, 57.49], [-3.92, -2.23, 57.15], [-5.95, -3.41, 55.08], [-5.95, -1.06, 53.14], [-3.92, -2.23, 52.48], [-5.95, -1.06, 50.63], [-3.92, -2.23, 49.96], [-5.95, -3.4, 48.01], [-5.95, -1.06, 46.05], [-3.92, -2.23, 45.39], [-5.95, -1.06, 43.54], [-3.92, -2.23, 42.87], [-5.95, -3.4, 40.92], [-5.95, -1.06, 38.96], [-3.92, -2.23, 38.29], [-5.95, -1.06, 36.45], [-3.92, -2.23, 35.76], [-5.96, -3.41, 33.88], [-5.95, -1.06, 31.76], [-3.93, -2.24, 31.53]], "relaxed_positions_A": [[-4.09, -0.02, 6.51], [-6.09, -1.17, 8.58], [-2.04, -1.18, 8.55], [-2.02, 1.18, 10.0], [-4.09, -2.36, 10.05], [-4.05, 0.01, 11.5], [-0.02, -0.01, 11.5], [-4.06, 2.35, 13.81], [-6.09, -1.17, 13.81], [-4.06, -2.35, 16.14], [-2.03, 1.17, 16.14], [0.0, 0.0, 17.61], [-4.06, 0.0, 17.61], [-2.03, -1.17, 19.09], [-6.09, -1.17, 19.09], [-2.03, 1.17, 21.42], [-6.09, 1.17, 21.42], [-4.07, 0.0, 23.74], [-6.08, -3.51, 23.73], [-6.11, -1.18, 25.23], [-2.01, -1.16, 25.2], [-2.03, 1.18, 26.69], [-4.06, -2.34, 26.68], [-4.06, 0.01, 28.69], [-1.9, -1.06, 57.51], [-1.9, 1.28, 57.17], [-3.93, 0.11, 55.1], [-1.9, -1.07, 53.16], [-1.89, 1.28, 52.5], [-1.89, -1.06, 50.65], [-1.89, 1.28, 49.98], [-3.92, 0.11, 48.03], [-1.89, -1.06, 46.07], [-1.89, 1.28, 45.41], [-1.89, -1.06, 43.56], [-1.89, 1.28, 42.89], [-3.92, 0.11, 40.94], [-1.89, -1.06, 38.98], [-1.89, 1.28, 38.31], [-1.89, -1.06, 36.47], [-1.9, 1.28, 35.8], [-3.92, 0.11, 33.86], [-1.89, -1.07, 31.74], [-1.88, 1.29, 31.37], [-5.96, -1.06, 57.51], [-3.93, -2.24, 57.17], [-5.96, -3.41, 55.1], [-5.96, -1.07, 53.16], [-3.92, -2.24, 52.5], [-5.96, -1.06, 50.65], [-3.92, -2.24, 49.98], [-5.96, -3.41, 48.03], [-5.96, -1.06, 46.07], [-3.92, -2.24, 45.41], [-5.96, -1.06, 43.56], [-3.92, -2.24, 42.89], [-5.96, -3.41, 40.94], [-5.96, -1.06, 38.98], [-3.92, -2.24, 38.31], [-5.96, -1.06, 36.47], [-3.93, -2.24, 35.8], [-5.97, -3.42, 33.86], [-5.95, -1.07, 31.81], [-3.94, -2.25, 31.49]], "largest_force_eV_per_A": 0.012}, "notes_on_the_results": {"warnings": ["RbTbS₂'s bare levels, and so the dipole, are those of its partly filled plane, and may be far from a real surface's. So may the line-up, where the crystals hardly bond.", "In r²SCAN's narrower gaps the two crystals' bands overlap, so charge that passes between them may make the offsets too small."]}, "run_times": ["structure search with the learned potential PET-MAD and D3 (64 atoms): 62 s on 16 vCPUs (AMD EPYC).", "r²SCAN+rVV10 potentials and edges of a bulk crystal in our DFT code, 2 runs (4 to 5 atoms): 5 s each on 16 vCPUs (AMD EPYC).", "HSE06 band edges of a bulk crystal in our DFT code (4 atoms): 20 s on 16 vCPUs (AMD EPYC).", "HSE06 band edges of a bulk crystal in our DFT code (5 atoms): 10 s on 16 vCPUs (Intel Xeon).", "r²SCAN+rVV10 relaxation of a slab in our DFT code, 3 runs (24 to 64 atoms): 28 to 243 s each on 16 vCPUs (Intel Xeon).", "r²SCAN+rVV10 single point of a slab in our DFT code, 3 runs (24 to 64 atoms): 32 to 389 s each on 16 vCPUs (AMD EPYC, Intel Xeon)."]}